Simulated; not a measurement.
{"formula": "Rb4InSbBr12", "space_group": "P4/mmm", "property": "band gap", "method": {"name": "HSE06, without phonons or spin–orbit coupling, but for the values that name the coupling", "program": "dft", "known_error": "In our tests on 31 oxides and halides of Zn, Cd, Ga, In, Ge, Sn or Sb, HSE06's gap was nearly always narrower than the measured one, by 0.55 eV on average."}, "notes": ["Whether the gap is direct is left open, since the calculated cell is nearly 4 copies of a smaller one, whose bands it folds together.", "The change that spin–orbit coupling makes to the gap is from HSE06 made self-consistent with it."], "structure": {"cell": {"a": 7.537, "c": 10.445}, "sites": [["Rb", "4i", 0, 0.5, 0.2267], ["In", "1a", 0, 0, 0], ["Sb", "1d", 0.5, 0.5, 0.5], ["Br", "2g", 0, 0, 0.2589], ["Br", "2h", 0.5, 0.5, 0.2538], ["Br", "4j", 0.2505, 0.2505, 0], ["Br", "4k", 0.2578, 0.2578, 0.5]], "relaxed_in": "r²SCAN+rVV10", "starting_structure": "a guess, made by putting other elements into another crystal's structure, and relaxing or resizing it with learned potentials"}, "values": {"band_gap_eV": 0.99, "gap_type": null, "least_direct_gap_eV": null, "band_gap_with_spin_orbit_eV": 0.96}, "ground_state": {"method": "r²SCAN+rVV10", "program": "dft", "energy_above_hull_meV_per_atom": 0, "band_gap_eV": 0.37, "band_gap_with_spin_orbit_eV": 0.36, "magnetic_order": "none"}, "notes_on_the_results": {"notes": ["The coupling changes the ground state's gap by at most a third, and on average narrows its direct gaps by under a third of the least one, so the bands are taken not to be inverted by it."]}, "run_times": {"this_property": ["HSE06 single point (18 atoms, 32 k-points): 32 s on 32 vCPUs (Intel Xeon).", "HSE06 single point with band energies, 2 runs (18 atoms): 13 s (18 k-points, bands at 4 k-points) and 18 s (8 k-points, bands at 3 k-points) on 16 vCPUs.", "HSE06+SOC single point (18 atoms, 18 k-points): 88 s on 32 vCPUs (Intel Xeon).", "Together these used 72 vCPU-minutes."]}}